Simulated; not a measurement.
{"formula": "Zr2NiBi", "space_group": "P2_1/m", "property": "magnetic ground state among collinear orders", "method": {"name": "r²SCAN", "program": "dft", "known_error": "On metals of V to Ni other than oxides and halides in our tests, it told rightly whether a magnet has a net moment or is an antiferromagnet in 82 of 96, made strong magnets' net moments 14% too large on average, and gave moments to 13 of 22 that have no magnetic order. Its competing phases and elements may have used any of our builds. Put on one zero, their energies agreed within 0.13 meV per atom in nine of ten, but about one magnetic run in fifty ended in another state."}, "notes": ["The moments are spins alone, and a site's is that within a sphere whose radius is about 0.4 of its atom's shortest bond.", "A label such as Zr1 counts that element's sites, in the structure's order.", "The values with spin–orbit coupling rest on a further run, with no atom moved and the spins started along c. All the others leave it out.", "Plain r²SCAN's moments in the antiferromagnetic metals that we tested were about right where the measured ones are large, but 1 to 2 μB too high where those are about 2 μB or less. Plain r²SCAN also gives moments, small or large, to many metals that have no magnetic order."], "caution": "Some of these results are doubtful; see the notes after them.", "structure": {"cell": {"a": 5.804, "b": 3.855, "c": 7.85, "beta": 108.14}, "sites": [["Zr", "2e", 0.1656, 0.25, 0.4047], ["Zr", "2e", 0.7685, 0.25, 0.9488], ["Ni", "2e", 0.1083, 0.25, 0.7872], ["Bi", "2e", 0.6094, 0.25, 0.2861]], "relaxed_in": "r²SCAN", "starting_structure": "a guess, made by putting other elements into another crystal's structure, and relaxing or resizing it with learned potentials"}, "values": {"magnetic_order": "antiferromagnetic", "kind_of_order_is_decided_in_this_method": false, "net_moment_μB_per_formula_unit": 0.0, "site_moments_μB": {"Zr1": [0.04, -0.04], "Zr2": [0.13, -0.13], "Ni": [0.3, -0.3]}, "with_spin_orbit": {"sizes_of_spin_moments_μB": {"Ni": 0.31}}, "without_it_on_the_same_k_points": {"sizes_of_spin_moments_μB": {"Ni": 0.31}}, "list_of_orders": [{"order": "the ground state's order (spins opposed in all of the Ni–Ni pairs at 4.70 Å, none at 5.11 Å and none at 6.97 Å)", "energy_meV_per_magnetic_atom": -3.4}, {"order": "spins opposed in none of the Ni–Ni pairs at 4.70 Å, all at 5.11 Å and all at 6.97 Å", "energy_meV_per_magnetic_atom": -2.1}, {"order": "spins opposed in all of the Ni–Ni pairs at 4.70 Å, all at 5.11 Å and all at 6.97 Å", "energy_meV_per_magnetic_atom": -0.6}, {"order": "parallel spins", "energy_meV_per_magnetic_atom": 0}]}, "ground_state": {"method": "r²SCAN", "program": "dft", "energy_above_hull_meV_per_atom": 81}, "notes_on_the_results": {"notes": ["By their coarse meshes of k-points, the list's energies can be several meV off.", "The magnetic order is undecided, since the lowest states are too close to rank with confidence. One of them has a net moment of 0.6 μB per formula unit, and the values are for another. Spins are parallel out to 4.37 Å, and opposed in all of the Ni–Ni pairs at 4.70 Å and in none at 5.11 Å. The spins form (001) layers 3.2 to 4.3 Å apart, two up and two down.", "This is the lowest state found from 12 collinear starts. The list's distances and energies, per Ni, are from rougher runs with fewer k-points, on the structure relaxed from parallel spins. With the full k-points, and relaxed only where that promised a gain, this state lies 3.3 meV per Ni below parallel spins. Relaxing this order promised next to no gain, so its structure is the one to which the parallel start relaxed. The list leaves out further states, from +15.8 up."]}}